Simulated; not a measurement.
{"what": "One He atom of 25 eV hits a rearranged form of amorphous Si₃N₄ with NH₂ and NH, along the normal, as an ion from a plasma would", "aimed_at": "point 1 of an evenly scattered sequence", "series": "Other records change one of the energy, the projectile, the angle, the aim and the surface.", "method": "Born–Oppenheimer dynamics on r²SCAN forces from plane-wave PAW DFT in VASP, at a cutoff of 400 eV, with the PAW files Si_GW, N_GW_new, H_GW and He_GW, the Γ point, Gaussian smearing of 0.08 eV and no dipole correction. Our script moved the atoms by velocity Verlet, with a varying time step. The slab was relaxed in r²SCAN, to forces of 0.04 eV/Å, and starts at rest, with no thermal or zero-point motion. The He arrives as a neutral atom with 25 eV far from the surface, and stands for an ion that has been neutralised on its way in. The atoms at the slab's back are on weak springs, with friction and a mass of at least 16 daltons, so that they take up the shock as a deep solid would. Atoms over 6.1 Å to the side of the first contact have a weaker friction, which takes up what would have spread sideways, unless the projectile has touched them or they're off their sites. Spin-polarised states are tried as atoms come loose. They're also tried every 70 steps while a bond is broken. If a trial's state is lower, and the atom or group that gains the moment is loose, that gets the difference back as motion, having been pulled back by too high a state. Otherwise the difference is lost. Whatever comes clear of the slab is taken out of the cell, and its energy is corrected for the rest of its way by calculating it and the slab apart. The run ends 60 fs after the last atom had 1 eV or was on its way out, or at a limit of time or steps. It goes on for up to 510 fs after the hardest collision while a halogen, or a projectile heavier than He, is driven in and most of the energy is potential, since it may then rebound. If a bond has changed, an atom other than H is over 2 Å from its place, or the slab has gained or lost an atom, it's then relaxed with its back held, which is a sudden quench.", "surface": "The slab was cut from a glass that learned NEP potentials quenched from the melt, and that r²SCAN+rVV10 relaxed to zero stress. Its lower part is held, and the cut bonds there are capped with H. The learned PET-MAD-S 1.6 annealed both the glass and the slab's top, and r²SCAN+rVV10 then chose among several forms. This is one patch of 1.2 nm² of one glass, whose sites differ from each other and from other patches'. Its top has tetrahedra that share an edge, which may be unusually reactive. All that, and any count in its name, describes the surface as it was first made. A further search with nothing added, on learned potentials and then in DFT, found a rearranged form, which is the start here. Its energy against the first, in eV a cell, is -0.89 in r²SCAN+rVV10, -1.07 in RPBE and -0.80 in rev-vdW-DF2. Back bonds broken: 3 Si–N. New ones: 2 Si–N. It has 2 more NH and 1 fewer NH₂. Pairs of tetrahedra that share an edge, which may be unusually reactive: 6, against 5 at first. A real surface needn't have this form. For this impact it was repeated sideways, to 2 times the area. The cell is Si₆₂N₉₂H₅₆, over 233 Å², and 10.2 Å thick. Here only 54 atoms count as its back, and the rest are free.", "known_errors": "This is one trajectory, and no yield or mean. The first collision changes smoothly with the aim and the energy, but what leaves and what damage stays can change wholly with a shift of a few tenths of an Å, as a real surface's vibrations would bring. The surface is undamaged, where one under a plasma is soon disordered. The electrons stay in their ground state, so an ion's neutralisation energy and any heating of the electrons are left out. Along the part of its path that lies no more than 1 Å outside the slab, Lindhard and Scharff's formula puts the projectile's loss to them at 3.3 eV (13% of its energy), which is only a rough guide for so slow an atom, and ignores the slab's gap, which should lessen it. The usual cells' sizes and frictions were tested with the learned potential NEP89 and a ZBL repulsion, on 780 impacts of Ar at 25 to 75 eV on 13 surfaces, against cells of about 800 to 1,500 atoms, which for the amorphous ones were wider but no deeper. The projectile's fate was the same in 97%, and the energy that it kept differed by a mean 0.4% of the impact's. Where either cell lost an atom off its top, both lost as many in about 70%. The counts of broken bonds differed by 28% of their mean. This sort of impact hasn't been checked against measurements.", "depths": "Depths count down from the host's top, which is the highest atom of its own elements in the slab at rest, outside any loose molecule, and are negative above that. Bonds are judged by distance.", "first_atoms_near_the_line_of_flight_in_r²SCAN": [{"atom": "N", "depth_Å": 4.2, "off_the_line_by_Å": 1.12, "bonded_to": "3 Si", "its_shortest_bond_Å": 1.69, "Bader_charge_e": -2.3}, {"atom": "Si", "depth_Å": 5.21, "off_the_line_by_Å": 0.41, "bonded_to": "4 N", "its_shortest_bond_Å": 1.74, "Bader_charge_e": 3.04}, {"atom": "N", "depth_Å": 4.34, "off_the_line_by_Å": 1.95, "bonded_to": "3 Si", "its_shortest_bond_Å": 1.72, "Bader_charge_e": -2.29}, {"atom": "N", "depth_Å": 5.55, "off_the_line_by_Å": 1.71, "bonded_to": "3 Si", "its_shortest_bond_Å": 1.75, "Bader_charge_e": -2.29}], "outcome_in_r²SCAN": "The He is reflected, and keeps 13.65 eV (54.6% of its energy). Nothing else leaves within 116 fs. No bond is left broken or new.", "the_trajectory_in_r²SCAN": {"fs": 116, "steps": 187, "the_projectile's_greatest_depth_Å": 4.57, "its_closest_approaches_Å": {"H": 0.99, "N": 1.24, "Si": 0.92}, "what_came_clear": [{"what": "He", "through": "the top", "clear_after_fs": 55, "kinetic_energy_far_away_eV": 13.65, "degrees_from_the_normal": 42, "turned_by_degrees": 138, "cost_of_the_rest_of_its_way_when_taken_out_eV": -0.01}], "greatest_kinetic_energy_of_one_of_the_slab's_atoms_eV": {"Si": {"in_the_trajectory": 2.88, "from_a_head-on_collision_of_two_free_atoms": 10.92}, "N": {"in_the_trajectory": 1.47, "from_a_head-on_collision_of_two_free_atoms": 17.29}, "H": {"in_the_trajectory": 0.97, "from_a_head-on_collision_of_two_free_atoms": 16.07}}, "where_the_energy_is_at_the_end_eV": {"the_motion_of_all_that_left": 13.65, "the_motion_of_all_that_stayed": 3.66, "potential_energy": 5.7, "taken_up_by_friction": 2.08, "lost_by_the_total's_error": -0.08}, "some_steps": {"columns": ["fs", "the projectile's depth, Å", "its kinetic energy, eV", "its nearest atom, Å", "the slab's kinetic energy, eV", "the potential energy, eV"], "rows": [[0.4, -0.85, 24.99, "H 2.84", 0.0, 0.0], [2.2, -0.2, 24.98, "H 2.46", 0.0, 0.02], [4.1, 0.45, 24.95, "H 2.20", 0.0, 0.05], [6.0, 1.1, 24.9, "H 2.12", 0.0, 0.09], [7.9, 1.75, 24.83, "H 2.24", 0.0, 0.16], [9.8, 2.4, 24.46, "N 2.12", 0.0, 0.52], [11.7, 3.04, 22.68, "N 1.61", 0.02, 2.28], [13.7, 3.68, 18.41, "N 1.31", 0.27, 6.32], [17.0, 4.48, 9.17, "Si 0.92", 2.04, 13.87], [21.9, 4.32, 13.83, "N 1.35", 4.66, 6.48], [31.2, 2.61, 13.02, "N 1.37", 3.64, 8.29], [44.0, 0.76, 13.08, "H 1.74", 5.09, 6.48], [54.3, -1.18, 13.63, "N 3.04", 4.63, 6.07], [95.0, null, null, null, 4.86, 4.93]]}}, "the_hardest_collision": {"about": "The step with the greatest force on the projectile, before anything had left. Its potential energy counts from the slab at rest and the projectile far away, and is a single point in each method on r²SCAN's structures.", "fs": 17.0, "depth_Å": 4.48, "nearest_atom": "Si", "distance_Å": 0.92, "the_projectile's_kinetic_energy_eV": 9.17, "potential_energy_eV": {"r²SCAN": 13.87, "r²SCAN+rVV10": 13.83, "PBEsol": 13.83, "RPBE": 14.48}, "the_methods'_spread": "0.65 eV, which is 3% of the impact's energy"}, "starting_structure": {"about": "36 atoms at and beneath the first contact, relaxed in r²SCAN. All places are in Cartesian Å, with x and y from the aim, and z from the host's top. The line of flight crosses x = y = 0 at z = 2.73.", "cell": [[-10.136, 10.854, 0.0], [-11.321, -10.854, 0.0], [0.0, 0.0, 24.2]], "r²SCAN_gap_on_these_k-points_eV": 4.22, "atoms": ["H 2.81 3.44 0.73", "H -4.10 -1.17 -0.88", "H 0.13 2.11 -1.05", "H 3.26 -2.44 -1.13", "H 2.00 -3.48 -1.36", "N 1.08 2.17 -1.40", "N -4.95 -1.18 -1.43", "Si 2.14 3.57 -1.51", "N 2.59 -2.79 -1.81", "H 0.64 -5.15 -2.11", "H 2.24 -0.89 -2.41", "H -0.08 3.54 -2.60", "N 3.00 2.65 -2.66", "N -1.04 3.28 -2.77", "Si 1.78 1.47 -2.84", "N 2.47 -0.06 -2.98", "H -0.92 -2.07 -3.08", "Si 3.33 -3.29 -3.30", "N -3.11 1.97 -3.31", "N 4.36 -1.90 -3.72", "Si -2.58 -3.54 -3.79", "Si -1.45 1.96 -3.83", "N -1.50 -2.26 -3.88", "Si 3.82 -0.27 -4.04", "N -3.81 -0.68 -4.13", "N -1.09 0.29 -4.20", "N 1.95 -3.86 -4.32", "N 0.97 1.69 -4.34", "Si -4.18 1.04 -4.34", "Si -2.19 -0.91 -4.63", "Si 0.33 0.25 -5.21", "Si 0.52 3.04 -5.36", "N -1.15 2.70 -5.42", "N 1.17 -1.24 -5.55", "Si 1.42 -2.96 -5.74", "N 0.00 0.63 -6.90"]}, "run_times": ["r²SCAN relaxation in VASP (210 atoms): 3,428 s on 32 vCPUs (Intel Xeon).", "single points of a free atom or molecule in VASP, in several spin states (r²SCAN) (1 atoms): 33 s on 16 vCPUs (AMD EPYC).", "a leg of a r²SCAN trajectory in VASP, 3 runs (211 atoms): 1,779 to 7,394 s each on 32 vCPUs (AMD EPYC, Intel Xeon).", "single points in VASP (r²SCAN, r²SCAN+rVV10, PBEsol, RPBE), 2 runs (210 to 211 atoms): 425 to 497 s each on 32 vCPUs (AMD EPYC, Intel Xeon).", "single points of a free atom or molecule in VASP, in several spin states (r²SCAN, r²SCAN+rVV10, PBEsol, RPBE) (1 atoms): 79 s on 16 vCPUs (AMD EPYC).", "r²SCAN single point in VASP, with Bader's charges by critic2 (210 atoms): 296 s on 32 vCPUs (AMD EPYC)."]}